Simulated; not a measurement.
{"formula": "BaGa2Te4", "space_group": "P4/nbm", "property": "lattice thermal conductivity", "of": {"temperature_K": 300}, "method": {"name": "the phonons' Boltzmann equation with three-phonon, four-phonon and isotope scattering, and wave-like tunnelling between branches, on forces from r²SCAN+rVV10", "program": "The DFT code, phono3py 4.13 and FourPhonon 1.3, with our own scripts for the force constants", "known_error": "In our test of r²SCAN near 300 K on 44 crystals that are bonded in three dimensions, it lay typically 13% above single crystals' measured values and 50% above polycrystals', and one in ten was off by a factor of 2."}, "notes": ["The crystal is taken as perfectly ordered, and any mixing of its elements on one kind of site, as in a solid solution, would usually lower the conductivity, and greatly if their masses differ widely.", "The conductivity is a mean over directions, for the perfect lattice as it is at 0 K, whether or not that survives to this temperature.", "The force constants were fitted to the forces in 72 randomly displaced supercells, with Born charges found by perturbation theory with r²SCAN.", "The strongest bonds set the cubic forces' share, which says little of a loosely held atom.", "The carriers' medians are weighted by the heat that each mode carries, and that of the free path needn't be the product of the other two. These medians follow whichever modes still carry the heat, so more scattering can raise them.", "Branches are counted from the lowest at each wavevector.", "The phonons' mesh has 441 wavevectors, and a listed mode's share of the heat is that of all its equivalent wavevectors together. The modes nearest Γ also stand for the longer waves that the mesh misses, so their shares, and those of the lowest frequencies, depend on the mesh.", "Tunnelling between branches is in the conductivity, and is left out of the shares of the heat and of the medians.", "An element's sites are numbered in the order in which the structure lists them.", "Wavevectors q are in the reciprocal axes of the conventional cell.", "The values leave out spin–orbit coupling.", "The remaining notes are on the crystal's structure and ground state.", "Without spin–orbit coupling, a narrow gap in r²SCAN+rVV10 of a compound of Sb, Te, Hg or Tl can be too wide as well as too narrow.", "With spin–orbit coupling a gap in r²SCAN+rVV10 is usually too narrow, so it needn't be nearer the real one than the gap without."], "values": {"conductivity_W_per_m_K": 1.9, "conductivity_by_axis_W_per_m_K": {"a": 1.5, "b": 1.5, "c": 2.8}, "isotopically_pure_conductivity_W_per_m_K": 1.9, "conductivity_in_100_nm_grains_W_per_m_K": 1.3, "conductivity_by_axis_within_one_100_nm_grain_W_per_m_K": {"a": 1.0, "b": 1.0, "c": 1.8}, "frequency_below_which_heat_is_carried_in_100_nm_grains_cm-1": {"50%": 37, "90%": 109}, "percent_of_heat_by_the_lowest_three_branches_in_100_nm_grains": 49, "lattice_thermal_diffusivity_mm2_per_s": 1.6, "isochoric_heat_capacity_MJ_per_m3_K": 1.16, "heat_carriers": {"median_free_path_nm": 37, "median_speed_km_per_s": 1.5, "median_lifetime_ps": 23, "percent_of_heat_capacity_that_carries_half_the_heat": 1.2}, "frequency_below_which_heat_is_carried_cm-1": {"50%": 27, "90%": 92}, "percent_of_heat_by_frequency_cm-1": {"0 to 20": 30, "20 to 40": 38, "40 to 60": 12, "60 to 80": 6, "80 to 100": 5, "100 to 120": 1, "120 to 140": 0, "140 to 160": 0, "160 to 180": 0, "180 to 200": 3, "over 200": 3}, "percent_of_heat_by_branch": {"1": 18, "2": 24, "3": 21, "4": 7, "5": 3, "6": 1, "7 to 42": 25}, "modes_that_carry_the_most_heat": [{"branch": 3, "at": "q = (0, 0, 1/9)", "equivalent_wavevectors": 2, "frequency_cm-1": 19, "speed_km_per_s": 3.4, "lifetime_ps": 120, "percent_of_heat": 5.3}, {"branch": 3, "at": "q = (1/7, 0, 1/9)", "equivalent_wavevectors": 8, "frequency_cm-1": 23, "speed_km_per_s": 2.8, "lifetime_ps": 43, "percent_of_heat": 4.7}, {"branch": 2, "at": "q = (1/7, 0, 1/9)", "equivalent_wavevectors": 8, "frequency_cm-1": 14, "speed_km_per_s": 1.7, "lifetime_ps": 92, "percent_of_heat": 3.8}, {"branch": 3, "at": "q = (1/7, 0, 0)", "equivalent_wavevectors": 4, "frequency_cm-1": 15, "speed_km_per_s": 2.6, "lifetime_ps": 59, "percent_of_heat": 3.3}, {"branch": 2, "at": "q = (1/7, 0, 0)", "equivalent_wavevectors": 4, "frequency_cm-1": 9, "speed_km_per_s": 1.6, "lifetime_ps": 130, "percent_of_heat": 2.7}, {"branch": 3, "at": "q = (1/7, 1/7, 1/9)", "equivalent_wavevectors": 8, "frequency_cm-1": 27, "speed_km_per_s": 2.6, "lifetime_ps": 29, "percent_of_heat": 2.4}, {"branch": 2, "at": "q = (1/7, 1/7, 1/9)", "equivalent_wavevectors": 8, "frequency_cm-1": 17, "speed_km_per_s": 1.7, "lifetime_ps": 68, "percent_of_heat": 2.3}, {"branch": 1, "at": "q = (1/7, 0, 1/9)", "equivalent_wavevectors": 8, "frequency_cm-1": 13, "speed_km_per_s": 1.6, "lifetime_ps": 57, "percent_of_heat": 2.0}], "heat_capacity_weighted_anharmonic_linewidth_percent_of_frequency": 1.3, "cubic_forces_at_classical_thermal_displacements_percent_of_harmonic": 20, "four_phonon_percent_of_heat_carrying_phonons_scattering": 8, "tunnelling_percent_of_conductivity": 5}, "structure": {"origin_choice": 2, "cell": {"a": 8.495, "c": 6.73}, "sites": [["Ba", "2a", 0.25, 0.25, 0], ["Ga", "2c", 0.75, 0.25, 0], ["Ga", "2d", 0.75, 0.25, 0.5], ["Te", "8m", 0.0807, 0.9193, 0.2519]], "relaxed_in": "r²SCAN+rVV10", "starting_structure": "a guess, made by putting other elements into another crystal's structure, and relaxing or resizing it with learned potentials"}, "ground_state": {"method": "r²SCAN+rVV10", "program": "dft", "energy_above_hull_meV_per_atom": 0, "magnetic_order": "none"}, "notes_on_the_results": {"notes": ["The conductivity would be 9% higher without four-phonon scattering, and 1% lower in the relaxation-time approximation.", "Our own correction for the longest sound waves, which phono3py's mesh samples poorly, gives 13% of the conductivity.", "The grains' walls are taken to scatter every phonon. The conductivity in grains includes 0.09 W/(m K) of tunnelling, which was calculated again with the walls' scattering added to the modes' widths. The values by axis within one grain include tunnelling.", "Tunnelling isn't calculated again for the mean values without four-phonon scattering and with one isotope of each element, but is held at 0.09 W/(m K).", "By the fitted force constants, the lowest optical mode at Γ is 29 cm⁻¹, with 57% of its kinetic energy on Ba and 43% on Te; and the lowest mode of the waves that double the cell, at X, is 27 cm⁻¹, with 62% of its kinetic energy on Te, 20% on Ba and 18% on Ga (10% on Ga1). Under 40 cm⁻¹ the fit can be off by tens of cm⁻¹, and can hide a weak instability. A mode can be low because its atoms are heavy, so these shares needn't show which atom is held most loosely.", "A separate calculation of its harmonic spectrum, by frozen waves, found no imaginary mode at its own wavevectors."]}, "run_times": {"this_property": ["Drawing of randomly displaced supercells: 1 s on 4 vCPUs (AMD EPYC).", "r²SCAN+rVV10 single point, 76 runs: from 11 s (42 atoms, 4 k-points) to 88 s (70 atoms, 9 k-points) on 16 vCPUs (AMD EPYC), summing to 25 min.", "r²SCAN DFPT permittivity and Born charges with their ground state (14 atoms, 72 k-points, further k-points of its own for the field's response): 64 s on 16 vCPUs (AMD EPYC).", "phono3py and FourPhonon, phonon Boltzmann transport with three-phonon scattering and randomly sampled four-phonon processes, after a fit of force constants to given forces (14 atoms, 441 three-phonon q-points): 2.1 min on 16 vCPUs (AMD EPYC).", "Together these used 7.6 vCPU-hours."]}}